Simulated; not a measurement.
{"formula": "Rb3Nb3O6(BO3)2", "space_group": "P31m", "property": "Bader charges", "method": {"name": "r²SCAN, with Bader's analysis of the density", "program": "our DFT code", "known_error": "In our tests on over 100 crystals, our DFT code's and VASP's mean charges of an element differed by 0.01 e in the median, and by about 0.3 e at most, in perchlorates, where our DFT code's match a calculation with all the electrons."}, "notes": ["Sites are numbered by element in the order of the structure's list, and are given only where an element's atoms differ by 0.05 e or more.", "A Bader charge is not an oxidation state: in a salt it's usually smaller, and in an alloy it also counts how the atoms share the space.", "Our own script averages the atoms' charges, and gives any maximum of the density on a bond between two like atoms of a non-metal or metalloid to those atoms.", "The remaining notes are on the crystal's structure and ground state.", "In a wide-gap oxide of Ti, V, Nb, Ta, Mo or W, the gap in r²SCAN is typically 0 to 15% below the measured edge of absorption, by our tests."], "structure": {"cell": {"a": 8.85, "c": 4.02}, "sites": [["Rb", "3c", 0.404, 0, 0], ["Nb", "3c", 0.7549, 0, 0.4731], ["B", "2b", "1/3", "2/3", 0.5148], ["O", "3c", 0.1752, 0, 0.5109], ["O", "3c", 0.7404, 0, 0.0186], ["O", "6d", 0.1916, 0.6907, 0.5153]], "relaxed_in": "r²SCAN", "starting_structure": "a guess, made by putting other elements into another crystal's structure, and relaxing or resizing it with learned potentials"}, "values": {"mean_charges_e": {"Rb": 0.87, "Nb": 2.9, "B": 2.41, "O": -1.34}, "charges_of_unlike_sites_e": {"O1": -1.19, "O2": -1.17, "O3": -1.51}, "mean_basin_volumes_Å3": {"Rb": 22.2, "Nb": 9.1, "B": 1.8, "O": 14.6}}, "ground_state": {"method": "r²SCAN", "program": "our DFT code", "energy_above_hull_meV_per_atom": 0, "magnetic_order": "none"}, "run_times": {"this_property": ["Our DFT code, r²SCAN single point with Bader charges (20 atoms, 225 k-points): 60 s on 4 vCPUs (Intel Xeon)."]}}